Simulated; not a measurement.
{"formula": "MnFeNi6", "space_group": "P4/mmm", "property": "magnetocrystalline anisotropy and orbital moments", "method": {"name": "r²SCAN with spin–orbit coupling, in the projected form, by second variation, summed by tetrahedra", "program": "dft", "known_error": "On 20 ferromagnetic metals in our tests, given their measured structures and orders, it had the measured easy direction for 16 and the anisotropy constant within a factor of two for 10, but another order can reverse its sign. r²SCAN has no unique form for spins that can tilt. On 60 random magnets with small cells, in the DFT code but with smearing, older PAW data and coarser k-meshes, the spin–orbit part in its multicollinear form, which we trust less, differed from the projected form's by a median of 21%, and had the other sign for 6. In the projected form, second variation came within 10% of self-consistent runs for 56 of the 58 of those that had both."}, "notes": ["The anisotropy is for 0 K, and includes the dipolar energy. We haven't tested the orbital moments against measurements.", "An element's sites are numbered as they come in the structure.", "The remaining notes are on the crystal's structure and ground state.", "r²SCAN can give a metal moments that are too large, or that the real one lacks, and can choose the wrong order."], "structure": {"cell": {"a": 3.532, "c": 7.055}, "sites": [["Mn", "1a", 0, 0, 0], ["Fe", "1b", 0, 0, 0.5], ["Ni", "1c", 0.5, 0.5, 0], ["Ni", "1d", 0.5, 0.5, 0.5], ["Ni", "4i", 0, 0.5, 0.2549]], "relaxed_in": "r²SCAN", "starting_structure": "a guess, made by putting other elements into another crystal's structure, and relaxing or resizing it with learned potentials"}, "values": {"anisotropy_constant_MJ_per_m3": -0.072, "anisotropy_energy_meV_per_magnetic_atom": -0.005, "easy_plane_at_right_angles_to": "c", "direction_is_clear_of_the_k_point_error": true, "field_that_turns_it_out_of_the_plane_T": 0.13, "spin_magnetisation_T": 1.44, "orbital_moments_μB": {"spins along c": {"Mn": 0.013, "Fe": 0.05, "Ni1": 0.037, "Ni2": 0.042, "Ni3": 0.041}, "spins along a": {"Mn": 0.014, "Fe": 0.048, "Ni1": 0.04, "Ni2": 0.042, "Ni3": 0.041}}}, "ground_state": {"method": "r²SCAN", "program": "dft", "energy_above_hull_meV_per_atom": 0, "magnetic_order": "ferromagnetic"}, "notes_on_the_results": {"notes": ["Spin–orbit coupling is added to the collinear state by second variation. In r²SCAN the spin moments within atomic spheres are Mn 3.57, Fe 3.16, Ni1 0.78, Ni2 0.79, Ni3 0.79 μB. The magnetic atoms are taken to be those of Mn, Fe, Ni1, Ni2 and Ni3.", "The spins lie in the plane at right angles to c. Along c they cost 0.0050 meV per magnetic atom more, so K = −0.072 MJ/m³, to within about 0.009 from the k-points and how they are summed.", "In meV per magnetic atom, the energy along a less that along c is made of −0.0038 from spin–orbit coupling in second variation with smearing, −0.0011 from removing the smearing and −0.0001 from the dipolar fields between the atoms (without a sample's shape). Half the change in each element's spin–orbit energy is Mn −0.0002, Fe +0.0022, Ni −0.0059. That splits what two elements cause together equally between them, and would add up to the first part if second order were exact.", "Orbital moments are means over a site's atoms, projected on orthogonalised (Löwdin) atomic orbitals, in second variation, and positive where parallel to the atom's spin.", "As a magnet it has no easy axis, and so no magnetic hardness.", "The dipolar part is summed over the spin density of the run without spin–orbit coupling. It leaves out each atom's field on itself, taking an atom to be all the points that lie nearest to it. With touching spheres as the atoms, it would be +0.0000 meV per magnetic atom, in place of −0.0001.", "In its projected form, r²SCAN sees the spin density only along the direction that is being tested, so a tilt of the spins away from that direction has no exchange field.", "The finest k-mesh has 3,456 points. The directions' energies are summed on it by tetrahedra, which have no smearing but converge more slowly with the k-mesh. The density, the spin and orbital moments and the elements' shares have a Gaussian smearing of 0.1 eV. The PAW data and the cutoff, of 561 eV, are the defaults of the DFT code."]}, "run_times": {"this_property": ["r²SCAN single point (8 atoms, 432 k-points, spin-polarised): 14 s on 4 vCPUs (Intel Xeon).", "NumPy and SciPy, dipolar sum over the spin density: 2 s on 4 vCPUs (Intel Xeon).", "r²SCAN single point with force-theorem magnetic anisotropy, continued from the converged state (8 atoms, 432 k-points, 3,456-point k-mesh for the non-self-consistent bands, spin-polarised): 3.3 min on 4 vCPUs (Intel Xeon).", "Together these used 14 vCPU-minutes."]}}